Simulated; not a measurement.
{"series": "Adsorption of water and the alcohols, ROH, on Ge(111), with one Cl on each top Ge atom", "what_changes": "the group R", "about": "These values are gathered from the members' own records, and the series may have further members that aren't given here. A pair of members is compared in the methods that have both. The methods disagree on it if two put it in opposite orders, each by more than any stated margin, and it's otherwise too close to tell if one is within that margin. Signs are counted likewise. A percentage is null where the mean size is within the margin. Agreement between methods doesn't show that they're right.", "quantities": [{"quantity": "adsorption energy, in eV", "methods_and_checks": ["Plane-wave PAW DFT, with one adsorbate in a periodic slab's cell. A learned potential proposed the poses, r²SCAN+rVV10 relaxed the best, and the other functionals took its lowest structure, which they relaxed again on metals and left as it was elsewhere, so another form may be lower in them. Each value is for the lowest structure found in which the adsorbate stays whole, counted from the clean slab and the free adsorbate, and is negative for binding. A member that reacted in every start, or in effect in its lowest structure, is missing. Reactions weren't searched for and no barrier was calculated, so a member with no remark on a lower product may be only metastable too. Members can also differ in their cell, as each one's coverage shows, and unlike surfaces in their slab's thickness and in how fully they're ended."], "members": [{"member": "H2O", "note": "0.8 per nm²; no bond to the surface; its class is unchecked against measurements", "r²SCAN+rVV10": -0.15, "rev-vdW-DF2": -0.12, "RPBE-D3": -0.14, "HSE06-D3": -0.12, "ωB97M-V": -0.12}, {"member": "MeOH", "note": "0.8 per nm²; no bond to the surface; its class is unchecked against measurements", "r²SCAN+rVV10": -0.22, "rev-vdW-DF2": -0.18, "RPBE-D3": -0.2, "HSE06-D3": -0.19, "ωB97M-V": -0.2}, {"member": "EtOH", "note": "0.8 per nm²; no bond to the surface; its class is unchecked against measurements", "r²SCAN+rVV10": -0.24, "rev-vdW-DF2": -0.22, "RPBE-D3": -0.24, "HSE06-D3": -0.24, "ωB97M-V": -0.24}], "agreement": {"margin": 0.05, "all methods": {"on_each_member's_sign": {"agree": 3, "disagree": 0}, "on_each_pair's_order": {"agree": 2, "disagree": 0, "too_close_to_tell": 1}}, "rev-vdW-DF2 against r²SCAN+rVV10": {"on_each_member's_sign": {"agree": 3, "disagree": 0}, "on_each_pair's_order": {"agree": 2, "disagree": 0, "too_close_to_tell": 1}, "mean_difference": 0.03, "mean_absolute_difference_as_percent_of_the_mean_size": 14.8, "mean_absolute_difference_in_changes_between_members_as_percent_of_their_mean_size": 22.2}, "RPBE-D3 against r²SCAN+rVV10": {"on_each_member's_sign": {"agree": 3, "disagree": 0}, "on_each_pair's_order": {"agree": 2, "disagree": 0, "too_close_to_tell": 1}, "mean_difference": 0.01, "mean_absolute_difference_as_percent_of_the_mean_size": 4.9, "mean_absolute_difference_in_changes_between_members_as_percent_of_their_mean_size": 22.2}, "HSE06-D3 against r²SCAN+rVV10": {"on_each_member's_sign": {"agree": 3, "disagree": 0}, "on_each_pair's_order": {"agree": 2, "disagree": 0, "too_close_to_tell": 1}, "mean_difference": 0.02, "mean_absolute_difference_as_percent_of_the_mean_size": 9.8, "mean_absolute_difference_in_changes_between_members_as_percent_of_their_mean_size": 33.3}, "ωB97M-V against r²SCAN+rVV10": {"on_each_member's_sign": {"agree": 3, "disagree": 0}, "on_each_pair's_order": {"agree": 2, "disagree": 0, "too_close_to_tell": 1}, "mean_difference": 0.0167, "mean_absolute_difference_as_percent_of_the_mean_size": 8.2, "mean_absolute_difference_in_changes_between_members_as_percent_of_their_mean_size": 33.3}}}]}